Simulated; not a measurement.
{"formula": "LuAgP2S6", "space_group": "P-31c", "property": "effective masses", "method": {"name": "r²SCAN+rVV10 without spin–orbit coupling or phonons, as the bare bands' conductivity masses, averaged over each edge's carriers at 300 K", "program": "The DFT code and BoltzTraP2 26.3.1", "known_error": "We have no test on bands as narrow as its holes', whose masses depend strongly on the functional, and whose real carriers often hop as small polarons, while in our tests the electrons' masses of 12 semiconductors were 8% off HSE06's."}, "notes": ["A carrier's mass is the harmonic mean over directions.", "The distance to the next band is the least at one k-point, among the states within 0.1 eV of the edge.", "Coordinates of k are in the reciprocal axes of the conventional cell.", "The remaining notes are on the crystal's structure and ground state.", "r²SCAN+rVV10 puts Cu's and Ag's filled d levels too high, so such a compound's gap is typically 0.6 to 1.1 eV too narrow, and can close."], "structure": {"cell": {"a": 6.246, "c": 12.963}, "sites": [["Ag", "2c", "1/3", "2/3", 0.25], ["Lu", "2a", 0, 0, 0.25], ["P", "4f", "1/3", "2/3", 0.664], ["S", "12i", 0.0294, 0.348, 0.6197]], "relaxed_in": "r²SCAN+rVV10", "starting_structure": "a guess, made by putting other elements into another crystal's structure, and relaxing or resizing it with learned potentials"}, "values": {"electron_mass_mₑ": 1.6, "electron_masses_by_direction_mₑ": {"in the ab plane": 1.1, "along c": 14}, "electron_density_of_states_mass_mₑ": 5.3, "effective_density_of_conduction_states_at_300_K_per_cm3": 3.1e+20, "conduction_bottom_at": "near k = (0.64, −0.29, 0.11)", "distance_to_the_next_conduction_band_eV": 0.0, "hole_mass_mₑ": 3.1, "hole_masses_by_direction_mₑ": {"in the ab plane": 3.0, "along c": 3.4}, "hole_density_of_states_mass_mₑ": 7.7, "effective_density_of_valence_states_at_300_K_per_cm3": 5.3e+20, "valence_top_at": "near k = (0.23, 0.23, 0.21)", "distance_to_the_next_valence_band_eV": 0.0}, "ground_state": {"method": "r²SCAN+rVV10", "program": "dft", "energy_above_hull_meV_per_atom": 0, "magnetic_order": "none"}, "run_times": {"this_property": ["r²SCAN+rVV10 single point with band energies, 5 runs (20 atoms, 32 k-points): from 6 s (bands at 24 k-points) to 2.0 min (bands at 320 k-points) on 16 vCPUs, summing to 3.6 min.", "r²SCAN+rVV10 single point with band energies, 2 runs (20 atoms, 32 k-points): 14 s (bands at 2 k-points) and 17 s (bands at 7 k-points) on 4 vCPUs (Intel Xeon).", "BoltzTraP2, band interpolation and Boltzmann transport (20 atoms, 8 bands, 400 irreducible k-points): 11 s on 4 vCPUs (AMD EPYC).", "Together these used 60 vCPU-minutes."]}}